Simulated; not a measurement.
{"formula": "Sr3MgPdO6", "space_group": "R-3c", "property": "infrared spectrum", "method": {"name": "r²SCAN, from the harmonic vibrations at Γ and the Born charges", "program": "dft", "known_error": "In our tests of r²SCAN on 200 measured infrared and Raman lines of 41 crystals, half of the frequencies were within 1.6% and nine in ten within 7%, soft ones worst, but no intensity was compared with a measurement."}, "notes": ["By symmetry, the optical modes are 4A1g + 10Eg, seen in Raman spectra alone; 6A2u + 11Eu, seen in infrared spectra alone; and 5A1u + 6A2g, seen in neither.", "Only a few kinds of bond are examined in naming a mode's motion, so it may also stretch others.", "The lines are at their harmonic, transverse frequencies. Stability away from Γ wasn't calculated. Intensities are areas, averaged over directions and for a mole of the formula as it's written. A relative one has the largest as 100, and is null where symmetry forbids the line. Brackets give the direction of the field that is absorbed. Only the main shares of the kinetic energy are given.", "The remaining notes are on the crystal's structure and ground state.", "In our tests on compounds of Rh, Ir, Pd, Pt or Au with oxygen or a halogen, the gap in r²SCAN was typically 30 to 50% narrower than HSE06's, which may itself be too wide."], "values": {"infrared_active_lines": 17, "strongest_line_cm-1": 573, "its_intensity_km_per_mol": 1652, "total_intensity_km_per_mol": 6370, "highest_polar_longitudinal_frequency_cm-1": 650, "lines": [{"frequency_cm-1": 118, "symmetry": "A2g", "relative_intensity": null, "raman_active": false, "kinetic_energy": "Sr 99%"}, {"frequency_cm-1": 122, "symmetry": "A1g", "relative_intensity": null, "raman_active": true, "kinetic_energy": "Sr 99%"}, {"frequency_cm-1": 124, "symmetry": "Eu (⊥ c)", "relative_intensity": 0, "raman_active": false, "kinetic_energy": "Sr 99%"}, {"frequency_cm-1": 124, "symmetry": "Eg", "relative_intensity": null, "raman_active": true, "kinetic_energy": "Sr 97%"}, {"frequency_cm-1": 127, "symmetry": "A2u (∥ c)", "relative_intensity": 0, "raman_active": false, "kinetic_energy": "Sr 90%"}, {"frequency_cm-1": 147, "symmetry": "Eg", "relative_intensity": null, "raman_active": true, "kinetic_energy": "Sr 86%"}, {"frequency_cm-1": 147, "symmetry": "A2u (∥ c)", "relative_intensity": 11, "raman_active": false, "kinetic_energy": "Sr 54%, Pd 25%"}, {"frequency_cm-1": 155, "symmetry": "Eu (⊥ c)", "relative_intensity": 1, "raman_active": false, "kinetic_energy": "Pd 45%, Sr 36%, O 18%"}, {"frequency_cm-1": 171, "symmetry": "A1u", "relative_intensity": null, "raman_active": false, "kinetic_energy": "Sr 90%"}, {"frequency_cm-1": 176, "symmetry": "Eg", "relative_intensity": null, "raman_active": true, "kinetic_energy": "Sr 81%"}, {"frequency_cm-1": 178, "symmetry": "A2g", "relative_intensity": null, "raman_active": false, "kinetic_energy": "Sr 93%"}, {"frequency_cm-1": 180, "symmetry": "Eu (⊥ c)", "relative_intensity": 31, "raman_active": false, "kinetic_energy": "Sr 40%, Pd 40%, O 20%"}, {"frequency_cm-1": 196, "symmetry": "Eu (⊥ c)", "relative_intensity": 40, "raman_active": false, "kinetic_energy": "Sr 64%, Pd 19%, O 16%"}, {"frequency_cm-1": 211, "symmetry": "A2g", "relative_intensity": null, "raman_active": false, "kinetic_energy": "O 97%"}, {"frequency_cm-1": 217, "symmetry": "Eg", "relative_intensity": null, "raman_active": true, "kinetic_energy": "O 89%"}, {"frequency_cm-1": 220, "symmetry": "A1g", "relative_intensity": null, "raman_active": true, "kinetic_energy": "O 99%"}, {"frequency_cm-1": 224, "symmetry": "A1u", "relative_intensity": null, "raman_active": false, "kinetic_energy": "Pd 65%, O 26%"}, {"frequency_cm-1": 234, "symmetry": "Eg", "relative_intensity": null, "raman_active": true, "kinetic_energy": "O 79%, Sr 19%"}, {"frequency_cm-1": 267, "symmetry": "Eu (⊥ c)", "relative_intensity": 0, "raman_active": false, "kinetic_energy": "Mg 83%"}, {"frequency_cm-1": 272, "symmetry": "A2u (∥ c)", "relative_intensity": 0, "raman_active": false, "kinetic_energy": "O 99%"}, {"frequency_cm-1": 299, "symmetry": "A1u", "relative_intensity": null, "raman_active": false, "kinetic_energy": "O 99%"}, {"frequency_cm-1": 300, "symmetry": "Eg", "relative_intensity": null, "raman_active": true, "kinetic_energy": "Mg 69%, O 24%"}, {"frequency_cm-1": 317, "symmetry": "A2g", "relative_intensity": null, "raman_active": false, "kinetic_energy": "O 62%, Mg 34%"}, {"frequency_cm-1": 320, "symmetry": "Eu (⊥ c)", "relative_intensity": 0, "raman_active": false, "kinetic_energy": "O 97%"}, {"frequency_cm-1": 349, "symmetry": "Eu (⊥ c)", "relative_intensity": 15, "raman_active": false, "kinetic_energy": "O 88%"}, {"frequency_cm-1": 352, "symmetry": "Eg", "relative_intensity": null, "raman_active": true, "kinetic_energy": "O 100%"}, {"frequency_cm-1": 356, "symmetry": "A2u (∥ c)", "relative_intensity": 67, "raman_active": false, "kinetic_energy": "Mg 83%"}, {"frequency_cm-1": 380, "symmetry": "Eu (⊥ c)", "relative_intensity": 0, "raman_active": false, "kinetic_energy": "O 96%"}, {"frequency_cm-1": 388, "symmetry": "A2g", "relative_intensity": null, "raman_active": false, "kinetic_energy": "Mg 61%, O 38%"}, {"frequency_cm-1": 391, "symmetry": "Eg", "relative_intensity": null, "raman_active": true, "kinetic_energy": "O 92%"}, {"frequency_cm-1": 397, "symmetry": "Eu (⊥ c)", "relative_intensity": 26, "raman_active": false, "kinetic_energy": "O 83%"}, {"frequency_cm-1": 404, "symmetry": "A2u (∥ c)", "relative_intensity": 8, "raman_active": false, "kinetic_energy": "O 80%, Pd 20%"}, {"frequency_cm-1": 428, "symmetry": "A1g", "relative_intensity": null, "raman_active": true, "kinetic_energy": "O 100%"}, {"frequency_cm-1": 470, "symmetry": "A1u", "relative_intensity": null, "raman_active": false, "kinetic_energy": "O 90%"}, {"frequency_cm-1": 527, "symmetry": "A2u (∥ c)", "relative_intensity": 67, "raman_active": false, "kinetic_energy": "O 72%, Pd 24%", "motion": "stretches Pd–O"}, {"frequency_cm-1": 531, "symmetry": "Eu (⊥ c)", "relative_intensity": 17, "raman_active": false, "kinetic_energy": "O 78%, Pd 22%", "motion": "stretches Pd–O"}, {"frequency_cm-1": 565, "symmetry": "Eg", "relative_intensity": null, "raman_active": true, "kinetic_energy": "O 100%", "motion": "stretches Pd–O"}, {"frequency_cm-1": 567, "symmetry": "A1u", "relative_intensity": null, "raman_active": false, "kinetic_energy": "O 83%, Pd 17%", "motion": "stretches Pd–O"}, {"frequency_cm-1": 573, "symmetry": "Eu (⊥ c)", "relative_intensity": 100, "raman_active": false, "kinetic_energy": "O 82%, Pd 16%", "motion": "stretches Pd–O"}, {"frequency_cm-1": 587, "symmetry": "Eg", "relative_intensity": null, "raman_active": true, "kinetic_energy": "O 99%", "motion": "stretches Pd–O"}, {"frequency_cm-1": 607, "symmetry": "A2g", "relative_intensity": null, "raman_active": false, "kinetic_energy": "O 99%", "motion": "stretches Pd–O"}, {"frequency_cm-1": 616, "symmetry": "A1g", "relative_intensity": null, "raman_active": true, "kinetic_energy": "O 100%", "motion": "stretches Pd–O"}]}, "structure": {"cell": {"a": 9.635, "c": 11.014}, "sites": [["Sr", "18e", 0.3667, 0, 0.25], ["Mg", "6a", 0, 0, 0.25], ["Pd", "6b", 0, 0, 0], ["O", "36f", 0.0218, 0.1726, 0.3851]], "relaxed_in": "r²SCAN", "starting_structure": "a guess, made by putting other elements into another crystal's structure, and relaxing or resizing it with learned potentials"}, "ground_state": {"method": "r²SCAN", "program": "dft", "energy_above_hull_meV_per_atom": 0, "magnetic_order": "none"}, "notes_on_the_results": {"notes": ["The Born charges, as means over directions and each element's atoms, are 2.63 for Sr, 1.87 for Mg, 2.22 for Pd and −2.00 for O. A line's dipole needn't follow from the mean Born charges, since their principal values run from 2.12 to 3.08 for Sr, from 1.26 to 3.11 for Mg and from −3.05 to −1.45 for O."]}, "run_times": {"this_property": ["r²SCAN DFPT Γ-point phonons, permittivity and Born charges with their ground state (22 atoms, 54 k-points, further k-points of its own for the field's response): 49 s on 16 vCPUs (AMD EPYC)."]}}